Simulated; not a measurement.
{"series": "Competing phases: a (hkl) superlattice of perovskite SrTiO₃ and LaAlO₃, with 2 and 2 planes of cations in turn, stress-free", "what_changes": "the layers' plane", "about": "These values are gathered from the members' own records, and the series may have further members that aren't given here. A pair of members is compared in the methods that have both. The methods disagree on it if two put it in opposite orders, each by more than any stated margin, and it's otherwise too close to tell if one is within that margin. Signs are counted likewise. A percentage is null where the mean size is within the margin. Agreement between methods doesn't show that they're right.", "quantities": [{"quantity": "its energy over the compounds into which it could split, in meV per formula unit", "methods_and_checks": ["DFT in VASP at 0 K, in small ordered cells, from structures that the learned potential PET-MAD proposed. Each functional has its own relaxations, but for HSE06, which is on the r²SCAN+rVV10 structures. For such cells it has no check against measurements."], "members": [{"member": "(001)", "r²SCAN+rVV10": 43.3, "PBEsol": 35.7, "LDA": 34.6, "HSE06": 45.4}, {"member": "(110)", "r²SCAN+rVV10": 36.4, "PBEsol": 28.6, "LDA": 26.8, "HSE06": 37.6}, {"member": "(111)", "r²SCAN+rVV10": 33.7, "PBEsol": 25.4, "LDA": 23.2, "HSE06": 40.4}], "agreement": {"margin": 1.5, "all methods": {"on_each_member's_sign": {"agree": 3, "disagree": 0}, "on_each_pair's_order": {"agree": 2, "disagree": 1}}, "PBEsol against r²SCAN+rVV10": {"on_each_member's_sign": {"agree": 3, "disagree": 0}, "on_each_pair's_order": {"agree": 3, "disagree": 0}, "mean_difference": -7.9, "mean_absolute_difference_as_percent_of_the_mean_size": 20.9, "mean_absolute_difference_in_changes_between_members_as_percent_of_their_mean_size": 7.3}, "LDA against r²SCAN+rVV10": {"on_each_member's_sign": {"agree": 3, "disagree": 0}, "on_each_pair's_order": {"agree": 3, "disagree": 0}, "mean_difference": -9.6, "mean_absolute_difference_as_percent_of_the_mean_size": 25.4, "mean_absolute_difference_in_changes_between_members_as_percent_of_their_mean_size": 18.8}, "HSE06 against r²SCAN+rVV10": {"on_each_member's_sign": {"agree": 3, "disagree": 0}, "on_each_pair's_order": {"agree": 2, "disagree": 1}, "mean_difference": 3.33, "mean_absolute_difference_as_percent_of_the_mean_size": 8.8, "mean_absolute_difference_in_changes_between_members_as_percent_of_their_mean_size": 57.3}}}]}